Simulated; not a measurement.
{"material": "Pm-3m Ca₃BiN(110) on R3m GeTe(11-20)", "family": "junctions of semiconductors and insulators", "design": {"substrate": "GeTe", "film": "Ca3BiN", "fit": 1}, "method": "One abrupt interface between two stoichiometric slabs in vacuum, at 0 K, with the film strained to the substrate. Indices are on the axes of each space group's standard setting. Each crystal was relaxed beforehand in r²SCAN+rVV10 in VASP. The learned potential PET-MAD ranked its faces and endings, and with D3 chose the arrangement, and but for magnetic metals and some other magnets set the film's thinning and inner displacements and each slab's far face, which DFT holds as they are. r²SCAN+rVV10 in our DFT code (PAW, 480 eV, dipole correction) relaxed up to 6 Å on each side of the interface, and the same atoms of each slab alone, for up to three pairs of endings. The values are those of the pair with the highest work of separation less the cost of its two cuts, which is the potential's less what the bare slabs gain in DFT. Band edges are those of the unstrained bulk crystals in HSE06, plus any spin–orbit shift, lined up by the atoms' potentials in each slab's middle, and followed to the interface along any field there. The spin–orbit shifts of GeTe and Ca₃BiN are HSE06's own, on that build. They're how far the whole zone's edges move, against the mean potential, when the coupling is turned on.", "check_against_measurements": {"summary": "The valence offsets were compared with published measurements on 103 pairs, whatever face was measured, and the conduction offsets on 40, many of them derived from measured gaps. They were 0.91 and 0.93 eV off (root mean square). Half of the valence offsets were within 0.38 eV, but 19 missed by over 1 eV, and the worst by 3.9 eV. Sorted afterwards, those with a face that is said to be made neutral by a partly filled plane, or with a warning of a field, did no better than predicting no change, and those with a gap of over 6 eV were about 1.2 eV off. The work and the dipole are unchecked. About a fifth of the library was added after this comparison: most of its magnets, ordered alloys and semimetals, every crystal of over 24 atoms, and those with Pr, Nd or a noble gas.", "properties": {"valence offset": {"bar": "missed, with a mean error in a change of 0.92 eV, against a bar of 0.35 and 1.76 for predicting no change", "least_change_taken_as_resolved": "0.95 eV"}, "conduction offset": {"bar": "missed, with a mean error in a change of 0.70 eV, against a bar of 0.35 and 1.42 for predicting no change", "least_change_taken_as_resolved": "0.95 eV"}}}, "known_limit": "Our DFT code often warns that a k-mesh, which is shifted off Γ, lacks the crystal's symmetry. For 107 bulk crystals with that warning, the HSE06 gaps were within 0.1 eV of VASP's. Its effect on the slabs is untested.", "warnings": ["Nothing tests how far the two crystals would react in time, or whether this interface could be grown. Other faces, endings or oxygen contents can give very different values."], "caution": "Some of these results are doubtful; see the notes after them.", "substrate": {"formula": "GeTe", "space_group": "R3m", "lattice_lengths_A": [4.177, 4.177, 10.751], "face": "(11-20)", "cells_in_the_ending": 1, "outer_planes_before_relaxing": "GeTe, GeTe at 2.1 Å", "on_the_relaxed_bare_face": "each element's outermost atom lies at a depth of 0.0 Å for Te and 0.2 Å for Ge", "hse06_gap_eV": 0.6, "r2scan_rvv10_gap_without_spin_orbit_coupling_eV": 0.55, "spin_orbit_coupling_included": true, "bare_ionisation_energy_eV": 4.69, "bare_electron_affinity_eV": 4.08}, "film": {"formula": "Ca3BiN", "space_group": "Pm-3m", "lattice_lengths_A": [4.877, 4.877, 4.877], "face": "(110)", "cells_in_the_ending": 1, "outer_planes_before_relaxing": "Ca, CaBiN at 1.7 Å (the cut goes through a plane of Ca₂, and leaves it partly filled, with Ca)", "on_the_relaxed_bare_face": "each element's outermost atom lies at a depth of 0.0 Å for Ca, 1.3 Å for Bi and 1.4 Å for N", "note": "The lattice lengths are the unstrained crystal's, and the bare levels the strained film's.", "hse06_gap_eV": 0.6, "r2scan_rvv10_gap_without_spin_orbit_coupling_eV": 0.7, "spin_orbit_coupling_included": true, "bare_ionisation_energy_eV": 1.83, "bare_electron_affinity_eV": 1.22}, "fit": "3 cells of Ca₃BiN(110) on 4 of GeTe(11-20), with [1-11] along [1-10-1], in 103.7 Å² and 193 atoms; the film is strained by +3.9% and −1.1% in the plane and −0.5% along its normal", "values": {"valence_offset_eV": 0.64, "conduction_offset_eV": 0.65, "work_of_separation_J_per_m2": 0.67, "shortest_distance_across_A": 2.93, "interface_dipole_eV": -2.21, "alignment": "a broken gap (type III), with the lower conduction edge in GeTe and the higher valence edge in Ca₃BiN"}, "standard_errors": {"valence_offset_eV": 0.2, "conduction_offset_eV": 0.2, "interface_dipole_eV": 0.2}, "definitions": {"valence_offset_eV": "The film's valence edge less the substrate's.", "conduction_offset_eV": "The film's conduction edge less the substrate's.", "work_of_separation_J_per_m2": "The energy to part the interface into two relaxed slabs, with the film still strained.", "shortest_distance_across_A": "The shortest distance between an atom of the substrate and one of the film.", "interface_dipole_eV": "How far joining raises the film's levels against the substrate's, from where a common vacuum level puts them.", "standard_errors": "Rough allowances for tied endings, a field in a slab, charge in r²SCAN's bands or a semimetal's gap on the k-mesh. They aren't statistical, and leave out the method's own error."}, "search": ["the learned potential PET-MAD, with D3's dispersion, relaxed 32 placings, and has a work of separation of 0.76 J/m² for this one", "GeTe ends, before relaxing and in one cell of its face, in GeTe, GeTe at 2.1 Å", "Ca₃BiN ends, before relaxing and in one cell of its face, in Ca, CaBiN at 1.7 Å (the cut goes through a plane of Ca₂, and leaves it partly filled, with Ca)"], "other_endings": [], "bonding": "shortest distance across 2.93 Å (Bi–Ge, the film's atom first); contacts within 1.17 times their covalent radii and 0.7 Å of both atoms' shortest: Bi–Ge 1.0 per nm² at 2.93 Å, Ca–Ge 3.9 per nm² at 2.94–3.41 Å, Ca–Te 5.8 per nm² at 2.98–3.67 Å", "structure": {"cell_A": [[8.639, 0.0, 0.0], [0.562, 12.004, 0.0], [0.0, 0.0, 60.48]], "symbols": "Ge Te Ge Te Ge Te Ge Te Ge Te Ge Te Ge Te Ge Te Ge Te Ge Te Ge Te Ge Te Ge Te Ge Te Ge Te Ge Te Ge Te Ge Te Ge Te Ge Te Ge Te Ge Te Ge Te Ge Te Ge Te Ge Te Ge Te Ge Te Ge Te Ge Te Ge Te Ge Te Ge Te Ge Te Ge Te Ge Te Ge Te Ge Te Ge Te Ge Te Ge Te Ge Te Ge Te Ge Te Ca Ca Bi N Ca Ca Ca Bi N Ca Ca Ca Bi N Ca Ca Ca Bi N Ca Ca Ca Bi N Ca Ca Ca Bi N Ca Ca Ca Bi N Ca Ca Ca Bi N Ca Ca Ca Bi N Ca Ca Ca Bi N Ca Ca Ca Bi N Ca Ca Ca Bi N Ca Ca Ca Bi N Ca Ca Ca Bi N Ca Ca Ca Bi N Ca Ca Ca Bi N Ca Ca Ca Bi N Ca Ca Ca Bi N Ca Ca Ca Bi N Ca Ca Ca Bi N Ca Ca Ca Bi N Ca", "substrate_atoms": 88, "positions_from_the_learned_potential_A": [[4.3, 6.07, 7.35], [4.1, 2.76, 7.08], [2.08, 2.94, 8.96], [2.08, 5.78, 9.15], [4.51, 6.08, 11.42], [4.14, 2.79, 11.35], [2.28, 2.99, 13.41], [2.13, 5.79, 13.41], [4.58, 5.99, 15.5], [4.15, 2.79, 15.5], [2.28, 2.99, 17.59], [2.13, 5.79, 17.59], [4.58, 5.99, 19.67], [4.15, 2.79, 19.67], [2.28, 2.99, 21.76], [2.13, 5.79, 21.76], [4.57, 6.05, 23.79], [4.1, 2.77, 23.87], [2.21, 2.93, 25.95], [2.11, 5.8, 25.99], [4.37, 5.85, 27.58], [4.02, 2.84, 28.0], [4.02, 0.07, 7.35], [4.39, 8.76, 7.08], [2.36, 8.94, 8.96], [2.36, 11.78, 9.15], [4.23, 0.08, 11.42], [4.42, 8.8, 11.35], [2.56, 8.99, 13.41], [2.41, 11.8, 13.41], [4.86, 11.99, 15.5], [4.43, 8.8, 15.5], [2.56, 8.99, 17.59], [2.41, 11.8, 17.59], [4.86, 11.99, 19.67], [4.43, 8.8, 19.67], [2.56, 8.99, 21.76], [2.41, 11.8, 21.76], [4.83, 11.93, 23.88], [4.46, 8.8, 23.84], [2.42, 8.98, 26.14], [2.42, 11.81, 26.21], [4.09, 0.09, 27.92], [4.51, 8.82, 28.01], [8.62, 6.07, 7.35], [8.42, 2.76, 7.08], [6.4, 2.94, 8.96], [6.4, 5.78, 9.15], [8.83, 6.08, 11.42], [8.46, 2.79, 11.35], [6.6, 2.99, 13.41], [6.45, 5.79, 13.41], [8.9, 5.99, 15.5], [8.47, 2.79, 15.5], [6.6, 2.99, 17.59], [6.45, 5.79, 17.59], [8.9, 5.99, 19.67], [8.47, 2.79, 19.67], [6.6, 2.99, 21.76], [6.45, 5.79, 21.76], [8.8, 6.05, 23.68], [8.4, 2.76, 23.88], [6.4, 2.79, 25.93], [6.53, 5.73, 26.01], [8.85, 6.0, 28.01], [8.05, 2.63, 28.11], [8.34, 0.07, 7.35], [8.71, 8.76, 7.08], [6.68, 8.94, 8.96], [6.68, 11.78, 9.15], [8.55, 0.08, 11.42], [8.74, 8.8, 11.35], [6.88, 8.99, 13.41], [6.73, 11.8, 13.41], [9.18, 11.99, 15.5], [8.75, 8.8, 15.5], [6.88, 8.99, 17.59], [6.73, 11.8, 17.59], [9.18, 11.99, 19.67], [8.75, 8.8, 19.67], [6.88, 8.99, 21.76], [6.73, 11.8, 21.76], [9.11, 12.0, 23.77], [8.78, 8.78, 23.83], [6.83, 8.88, 26.06], [6.67, 11.77, 26.03], [0.17, 0.07, 28.49], [8.84, 8.71, 28.0], [7.41, 10.91, 53.4], [4.28, 10.09, 52.05], [0.93, 0.04, 52.09], [6.04, 11.93, 52.03], [3.87, 1.07, 50.57], [7.24, 11.06, 50.21], [1.62, 11.99, 48.66], [4.36, 10.03, 48.64], [2.59, 2.0, 48.65], [7.32, 11.0, 46.96], [3.98, 1.0, 46.96], [4.4, 10.0, 45.25], [1.61, 12.0, 45.25], [5.93, 12.0, 45.25], [3.98, 1.0, 43.53], [7.32, 11.0, 43.53], [1.61, 12.0, 41.82], [4.4, 10.0, 41.82], [2.58, 2.0, 41.82], [7.32, 11.0, 40.1], [3.98, 1.0, 40.1], [4.4, 10.0, 38.39], [1.61, 12.0, 38.39], [5.93, 12.0, 38.39], [3.98, 1.0, 36.67], [7.32, 11.0, 36.67], [1.62, 12.0, 34.97], [4.34, 10.06, 35.01], [2.57, 1.96, 35.01], [7.23, 11.06, 33.25], [3.94, 1.05, 32.98], [4.16, 10.0, 31.4], [0.95, 0.06, 31.36], [5.95, 11.87, 31.52], [7.03, 10.75, 29.9], [1.28, 2.9, 53.4], [6.79, 2.09, 52.05], [4.0, 4.04, 52.09], [8.54, 3.93, 52.03], [6.94, 5.07, 50.57], [1.11, 3.06, 50.21], [4.13, 3.99, 48.66], [6.87, 2.03, 48.64], [5.65, 6.0, 48.65], [1.19, 3.0, 46.96], [7.04, 5.0, 46.96], [6.9, 2.0, 45.25], [4.12, 4.0, 45.25], [8.44, 4.0, 45.25], [7.04, 5.0, 43.53], [1.19, 3.0, 43.53], [4.12, 4.0, 41.82], [6.9, 2.0, 41.82], [5.65, 6.0, 41.82], [1.19, 3.0, 40.1], [7.04, 5.0, 40.1], [6.9, 2.0, 38.39], [4.12, 4.0, 38.39], [8.44, 4.0, 38.39], [7.04, 5.0, 36.67], [1.19, 3.0, 36.67], [4.15, 3.97, 35.01], [6.9, 2.0, 34.99], [5.66, 6.0, 35.06], [1.14, 3.07, 33.39], [6.96, 5.04, 33.1], [6.89, 2.23, 31.23], [4.06, 4.06, 31.81], [8.6, 3.99, 31.66], [1.51, 3.11, 30.17], [4.34, 6.91, 53.4], [1.22, 6.09, 52.05], [7.07, 8.04, 52.09], [2.97, 7.93, 52.03], [1.37, 9.07, 50.57], [4.17, 7.06, 50.21], [7.2, 7.99, 48.66], [1.29, 6.03, 48.64], [8.72, 10.0, 48.65], [4.26, 7.0, 46.96], [1.47, 9.0, 46.96], [1.33, 6.0, 45.25], [7.18, 8.0, 45.25], [2.86, 8.0, 45.25], [1.47, 9.0, 43.53], [4.26, 7.0, 43.53], [7.18, 8.0, 41.82], [1.33, 6.0, 41.82], [8.72, 10.0, 41.82], [4.26, 7.0, 40.1], [1.47, 9.0, 40.1], [1.33, 6.0, 38.39], [7.18, 8.0, 38.39], [2.86, 8.0, 38.39], [1.47, 9.0, 36.67], [4.26, 7.0, 36.67], [7.18, 8.0, 34.98], [1.29, 6.03, 35.06], [8.73, 10.03, 34.98], [4.15, 7.07, 33.48], [1.33, 9.05, 33.07], [1.15, 6.15, 31.54], [7.03, 8.04, 31.73], [2.91, 7.91, 31.73], [4.36, 6.83, 30.36]], "relaxed_positions_A": [[4.3, 6.07, 7.35], [4.1, 2.76, 7.08], [2.08, 2.94, 8.96], [2.08, 5.78, 9.15], [4.51, 6.08, 11.42], [4.14, 2.79, 11.35], [2.28, 2.99, 13.41], [2.13, 5.79, 13.41], [4.58, 5.99, 15.5], [4.15, 2.79, 15.5], [2.28, 2.99, 17.59], [2.13, 5.79, 17.59], [4.58, 5.99, 19.67], [4.15, 2.79, 19.67], [2.28, 2.99, 21.76], [2.13, 5.79, 21.76], [4.58, 6.04, 23.82], [4.09, 2.75, 23.85], [2.21, 2.91, 25.95], [2.09, 5.78, 25.99], [4.34, 5.92, 27.54], [4.02, 2.76, 28.01], [4.02, 0.07, 7.35], [4.39, 8.76, 7.08], [2.36, 8.94, 8.96], [2.36, 11.78, 9.15], [4.23, 0.08, 11.42], [4.42, 8.8, 11.35], [2.56, 8.99, 13.41], [2.41, 11.8, 13.41], [4.86, 11.99, 15.5], [4.43, 8.8, 15.5], [2.56, 8.99, 17.59], [2.41, 11.8, 17.59], [4.86, 11.99, 19.67], [4.43, 8.8, 19.67], [2.56, 8.99, 21.76], [2.41, 11.8, 21.76], [4.84, 11.93, 23.88], [4.45, 8.8, 23.82], [2.39, 8.99, 26.1], [2.39, 11.81, 26.19], [4.07, 0.08, 27.92], [4.48, 8.78, 27.95], [8.62, 6.07, 7.35], [8.42, 2.76, 7.08], [6.4, 2.94, 8.96], [6.4, 5.78, 9.15], [8.83, 6.08, 11.42], [8.46, 2.79, 11.35], [6.6, 2.99, 13.41], [6.45, 5.79, 13.41], [8.9, 5.99, 15.5], [8.47, 2.79, 15.5], [6.6, 2.99, 17.59], [6.45, 5.79, 17.59], [8.9, 5.99, 19.67], [8.47, 2.79, 19.67], [6.6, 2.99, 21.76], [6.45, 5.79, 21.76], [8.81, 6.07, 23.69], [8.43, 2.74, 23.87], [6.39, 2.84, 25.89], [6.47, 5.74, 25.91], [9.15, 6.02, 28.26], [8.08, 2.7, 28.05], [8.34, 0.07, 7.35], [8.71, 8.76, 7.08], [6.68, 8.94, 8.96], [6.68, 11.78, 9.15], [8.55, 0.08, 11.42], [8.74, 8.8, 11.35], [6.88, 8.99, 13.41], [6.73, 11.8, 13.41], [9.18, 11.99, 15.5], [8.75, 8.8, 15.5], [6.88, 8.99, 17.59], [6.73, 11.8, 17.59], [9.18, 11.99, 19.67], [8.75, 8.8, 19.67], [6.88, 8.99, 21.76], [6.73, 11.8, 21.76], [9.12, 12.01, 23.78], [8.78, 8.79, 23.82], [6.86, 8.86, 26.05], [6.67, 11.74, 26.03], [0.13, 0.12, 28.45], [8.85, 8.69, 28.01], [7.42, 10.92, 53.4], [4.29, 10.11, 52.05], [0.94, 0.06, 52.09], [6.05, 11.95, 52.03], [3.88, 1.09, 50.57], [7.25, 11.08, 50.21], [1.63, 12.01, 48.66], [4.37, 10.05, 48.64], [2.6, 2.01, 48.65], [7.33, 11.02, 46.96], [3.99, 1.02, 46.96], [4.41, 10.02, 45.25], [1.62, 12.02, 45.25], [5.94, 12.02, 45.25], [3.99, 1.02, 43.53], [7.33, 11.02, 43.53], [1.62, 12.02, 41.81], [4.41, 10.02, 41.81], [2.59, 2.02, 41.81], [7.33, 11.02, 40.1], [3.99, 1.02, 40.1], [4.41, 10.02, 38.38], [1.62, 12.02, 38.38], [5.94, 12.02, 38.38], [3.99, 1.02, 36.67], [7.33, 11.02, 36.67], [1.63, 12.02, 34.98], [4.37, 10.07, 34.97], [2.58, 1.98, 34.97], [7.22, 11.06, 33.24], [3.95, 1.08, 32.98], [4.17, 10.03, 31.39], [0.96, 0.1, 31.27], [5.92, 11.83, 31.49], [7.07, 10.73, 29.88], [1.29, 2.92, 53.4], [6.8, 2.1, 52.05], [4.01, 4.06, 52.09], [8.55, 3.95, 52.03], [6.95, 5.09, 50.57], [1.12, 3.07, 50.21], [4.14, 4.0, 48.66], [6.88, 2.05, 48.64], [5.66, 6.01, 48.65], [1.2, 3.02, 46.96], [7.05, 5.02, 46.96], [6.91, 2.02, 45.25], [4.13, 4.02, 45.25], [8.45, 4.02, 45.25], [7.05, 5.02, 43.53], [1.2, 3.02, 43.53], [4.13, 4.02, 41.81], [6.91, 2.02, 41.81], [5.66, 6.02, 41.81], [1.2, 3.02, 40.1], [7.05, 5.02, 40.1], [6.91, 2.02, 38.38], [4.13, 4.02, 38.38], [8.45, 4.02, 38.38], [7.05, 5.02, 36.67], [1.2, 3.02, 36.67], [4.15, 3.99, 35.0], [6.92, 2.02, 34.93], [5.66, 6.01, 35.04], [1.16, 3.09, 33.37], [6.96, 5.07, 33.1], [6.92, 2.28, 31.19], [4.08, 4.09, 31.78], [8.6, 4.0, 31.65], [1.52, 3.19, 30.13], [4.35, 6.92, 53.4], [1.23, 6.11, 52.05], [7.08, 8.06, 52.09], [2.98, 7.95, 52.03], [1.38, 9.09, 50.57], [4.18, 7.07, 50.21], [7.21, 8.01, 48.66], [1.3, 6.05, 48.64], [8.73, 10.02, 48.65], [4.27, 7.02, 46.96], [1.48, 9.02, 46.96], [1.34, 6.02, 45.25], [7.19, 8.02, 45.25], [2.87, 8.02, 45.25], [1.48, 9.02, 43.53], [4.27, 7.02, 43.53], [7.19, 8.02, 41.81], [1.34, 6.02, 41.81], [8.73, 10.02, 41.81], [4.27, 7.02, 40.1], [1.48, 9.02, 40.1], [1.34, 6.02, 38.38], [7.19, 8.02, 38.38], [2.87, 8.02, 38.38], [1.48, 9.02, 36.67], [4.27, 7.02, 36.67], [7.19, 8.02, 34.97], [1.31, 6.04, 35.03], [8.73, 10.06, 34.95], [4.17, 7.09, 33.46], [1.33, 9.08, 33.06], [1.18, 6.17, 31.56], [7.03, 8.05, 31.69], [2.91, 7.93, 31.73], [4.32, 6.86, 30.34]], "largest_force_eV_per_A": 0.048}, "notes_on_the_results": {"warnings": ["Ca₃BiN's bare levels, and so the dipole, are those of its partly filled plane, and may be far from a real surface's. So may the line-up, where the crystals hardly bond.", "In r²SCAN's narrower gaps the two crystals' bands overlap, so charge that passes between them may make the offsets too small.", "The comparison with measurements had no search of the whole zone, and took every spin–orbit shift from r²SCAN, so it doesn't test how the edges of GeTe and Ca₃BiN are found here."]}, "run_times": ["structure search with the learned potential PET-MAD and D3 (193 atoms): 232 s on 16 vCPUs (AMD EPYC).", "r²SCAN+rVV10 potentials and edges of a bulk crystal in our DFT code, 2 runs (2 to 5 atoms): 5 to 11 s each on 16 vCPUs (AMD EPYC).", "HSE06 band edges of a bulk crystal in our DFT code, 2 runs (2 to 5 atoms): 7 to 11 s each on 16 vCPUs (AMD EPYC).", "r²SCAN+rVV10 relaxation of a slab in our DFT code, 3 runs (88 to 193 atoms): 147 to 1,765 s each on 16 vCPUs (AMD EPYC, Intel Xeon).", "r²SCAN+rVV10 single point of a slab in our DFT code (193 atoms): 325 s on 60 vCPUs (AMD EPYC).", "r²SCAN+rVV10 single point of a slab in our DFT code, 2 runs (88 to 105 atoms): 74 to 237 s each on 16 vCPUs (AMD EPYC, Intel Xeon).", "HSE06 band edges of GeTe, at listed points and over the zone, in our DFT code (2 atoms): 11 s on 16 vCPUs (AMD EPYC).", "HSE06 band edges of GeTe over the zone, without and with spin–orbit coupling, each started from r²SCAN, in our DFT code (2 atoms): 110 s on 16 vCPUs (Intel Xeon).", "HSE06 band edges of Ca₃BiN, at listed points and over the zone, in our DFT code (5 atoms): 8 s on 16 vCPUs (AMD EPYC).", "HSE06 band edges of Ca₃BiN over the zone, without and with spin–orbit coupling, each started from r²SCAN, in our DFT code (5 atoms): 58 s on 16 vCPUs (Intel Xeon)."]}